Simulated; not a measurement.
{"material": "amorphous Si₈₅Al₁₅ oxynitride with 30% N", "family": "silicate, aluminate and oxynitride glasses", "design": {"Al": 15, "Mg": 0, "Sr": 0, "La": 0, "Y": 0, "Sc": 0, "Ta": 0, "Ti": 0, "nitrogen": 30}, "nominal_atomic_percent": {"Si": 31.79, "Al": 5.61, "O": 43.82, "N": 18.78}, "method": "One small cell of this glass, which a learned potential quenched from the melt. r²SCAN in the DFT code relaxed the atoms without spin, in a cell whose volume the potential had set, and HSE06 was run on the result. A gap lies between a cell's highest filled and lowest empty levels at Γ, so tail and defect states count. The formation energy is from the elements' crystals and O₂ and N₂ molecules, with no correction. The quench is many orders of magnitude faster than any real melt's, and the glass has no hydrogen or pores, so a deposited film may be denser or lighter. This composition may crystallise, unmix or lose nitrogen when it is really melted.", "check_against_measurements": "None of these values has been checked against measurements.", "atoms_in_the_cell": {"Al": 4, "N": 14, "O": 35, "Si": 25}, "shows_crystalline_order": false, "formation_energy_ev_per_atom": -2.338, "r2scan_gap_ev": 4.296, "hse06_gap_ev": 5.278, "relaxation": {"converged": true, "steps": 6, "energy_change_ev": -0.085, "largest_force_left_ev_per_angstrom": 0.03}, "structure_from_the_learned_potential": {"cubic_cell_side_angstrom": 10.024, "positions_angstrom": {"Al": [[7.416, 4.347, 3.494], [1.378, 7.835, 0.362], [7.592, 6.952, 4.161], [0.567, 8.324, 7.188]], "N": [[3.381, 3.582, 5.973], [6.898, 2.627, 3.445], [8.387, 0.649, 1.735], [5.831, 4.562, 9.893], [0.553, 0.122, 6.819], [9.299, 7.297, 6.287], [5.805, 0.398, 2.937], [0.646, 8.736, 1.796], [1.16, 5.31, 5.501], [3.433, 5.322, 8.287], [3.063, 3.998, 0.618], [5.656, 1.524, 6.616], [8.497, 3.174, 9.747], [3.801, 6.138, 5.279]], "O": [[0.479, 2.562, 8.025], [5.061, 7.895, 3.49], [8.43, 5.709, 9.677], [6.236, 5.671, 3.836], [2.03, 7.701, 6.562], [7.54, 7.472, 8.219], [5.03, 8.802, 0.969], [8.364, 1.839, 6.914], [9.253, 0.6, 9.174], [3.175, 9.488, 2.654], [9.052, 4.639, 7.175], [6.726, 1.181, 9.406], [4.762, 9.746, 8.529], [8.296, 8.208, 0.584], [7.819, 4.761, 1.894], [8.286, 8.154, 3.13], [4.92, 2.568, 1.578], [4.238, 2.18, 4.136], [1.113, 2.431, 5.126], [5.141, 7.175, 9.088], [0.182, 7.698, 8.966], [5.568, 5.18, 7.159], [7.873, 0.567, 4.663], [6.75, 7.488, 5.562], [3.031, 0.868, 5.999], [7.493, 9.536, 6.929], [3.992, 5.723, 2.571], [2.793, 8.39, 9.615], [1.162, 0.015, 4.189], [8.541, 5.358, 4.586], [1.897, 7.488, 3.872], [2.067, 4.163, 3.284], [4.468, 2.357, 8.965], [0.791, 4.805, 9.066], [1.946, 6.097, 0.88]], "Si": [[1.704, 8.948, 3.128], [4.156, 2.024, 5.766], [4.38, 8.537, 9.535], [8.955, 8.954, 1.872], [9.669, 1.209, 7.704], [2.176, 6.741, 5.301], [9.624, 3.845, 8.51], [1.454, 0.852, 5.55], [8.194, 1.433, 0.084], [5.347, 2.036, 3.012], [7.74, 7.952, 6.706], [7.427, 0.994, 3.154], [8.614, 7.267, 9.372], [4.744, 6.357, 3.867], [2.3, 5.013, 9.504], [2.72, 4.944, 2.007], [9.529, 5.608, 5.945], [4.771, 9.16, 2.512], [5.135, 5.628, 8.697], [4.606, 3.354, 0.226], [4.007, 5.029, 6.617], [5.445, 1.174, 8.38], [7.555, 4.509, 0.348], [7.269, 0.911, 6.152], [1.928, 3.838, 4.951]]}}, "structure_relaxed_by_dft": {"cubic_cell_side_angstrom": 10.024, "positions_angstrom": {"Al": [[7.42, 4.356, 3.48], [1.389, 7.83, 0.383], [7.552, 6.975, 4.159], [0.587, 8.331, 7.172]], "N": [[3.365, 3.572, 6.013], [6.91, 2.636, 3.384], [8.382, 0.627, 1.729], [5.826, 4.533, 9.882], [0.561, 0.135, 6.816], [9.306, 7.32, 6.284], [5.795, 0.413, 2.936], [0.645, 8.717, 1.813], [1.15, 5.317, 5.506], [3.428, 5.331, 8.293], [3.051, 4.006, 0.605], [5.655, 1.517, 6.642], [8.489, 3.163, 9.744], [3.789, 6.117, 5.271]], "O": [[0.478, 2.568, 8.026], [5.072, 7.899, 3.504], [8.414, 5.689, 9.633], [6.218, 5.674, 3.805], [2.056, 7.707, 6.562], [7.548, 7.515, 8.228], [5.066, 8.778, 0.983], [8.368, 1.856, 6.908], [9.239, 0.596, 9.153], [3.184, 9.472, 2.634], [9.043, 4.627, 7.157], [6.714, 1.187, 9.435], [4.774, 9.72, 8.538], [8.297, 8.154, 0.616], [7.812, 4.785, 1.877], [8.265, 8.2, 3.159], [4.882, 2.577, 1.589], [4.282, 2.241, 4.168], [1.111, 2.437, 5.117], [5.171, 7.155, 9.086], [0.19, 7.691, 8.976], [5.555, 5.164, 7.166], [7.869, 0.595, 4.661], [6.733, 7.469, 5.589], [3.048, 0.869, 5.97], [7.519, 9.55, 6.915], [3.984, 5.768, 2.531], [2.822, 8.35, 9.646], [1.176, 10.021, 4.202], [8.524, 5.389, 4.581], [1.93, 7.494, 3.874], [2.092, 4.179, 3.297], [4.437, 2.312, 8.981], [0.784, 4.805, 9.031], [1.902, 6.077, 0.885]], "Si": [[1.721, 8.95, 3.131], [4.172, 2.029, 5.788], [4.415, 8.511, 9.556], [8.954, 8.938, 1.877], [9.672, 1.219, 7.696], [2.177, 6.742, 5.301], [9.607, 3.839, 8.502], [1.468, 0.858, 5.546], [8.198, 1.418, 0.079], [5.352, 2.048, 3.012], [7.745, 7.964, 6.696], [7.425, 0.995, 3.145], [8.62, 7.263, 9.368], [4.728, 6.362, 3.854], [2.28, 5.015, 9.497], [2.715, 4.949, 2.004], [9.517, 5.632, 5.947], [4.782, 9.157, 2.516], [5.128, 5.608, 8.706], [4.585, 3.333, 0.221], [3.998, 5.028, 6.626], [5.443, 1.154, 8.401], [7.549, 4.504, 0.336], [7.274, 0.925, 6.15], [1.932, 3.846, 4.962]]}}, "run_times": ["a learned potential's quench at 7 K/ps in LAMMPS, 4 melts to a run, 4 runs (396 to 401 atoms): 4,675 to 6,516 s each on 4 vCPUs (AMD EPYC).", "a learned potential's quench of 6 small cells in LAMMPS (80 atoms): 333 s on 4 vCPUs (AMD EPYC).", "r²SCAN relaxation, 6 runs (78 to 83 atoms): 15 to 70 s each on 16 vCPUs (AMD EPYC, Intel Xeon).", "r²SCAN single point, 6 runs (78 to 83 atoms): 7 to 10 s each on 16 vCPUs (AMD EPYC).", "HSE06 single point, 6 runs (78 to 83 atoms): 11 to 20 s each on 16 vCPUs (AMD EPYC)."]}